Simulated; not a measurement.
{"material": "C2/m Ga₂O₃(100) on F-43m CdS(100)", "family": "junctions of semiconductors and insulators", "design": {"substrate": "CdS F-43m", "film": "Ga2O3", "fit": 1}, "method": "One abrupt interface between two stoichiometric slabs in vacuum, at 0 K, with the film strained to the substrate. Indices are on the axes of each space group's standard setting. Each crystal was relaxed beforehand in r²SCAN+rVV10 in VASP. The learned potential PET-MAD ranked its faces and endings, and with D3 chose the arrangement, and but for magnetic metals and some other magnets set the film's thinning and inner displacements and each slab's far face, which DFT holds as they are. r²SCAN+rVV10 in our DFT code (PAW, 480 eV, dipole correction) relaxed up to 6 Å on each side of the interface, and the same atoms of each slab alone, for up to three pairs of endings. The values are those of the pair with the highest work of separation less the cost of its two cuts, which is the potential's less what the bare slabs gain in DFT. Band edges are those of the unstrained bulk crystals in HSE06, plus any spin–orbit shift from r²SCAN in VASP, lined up by the atoms' potentials in each slab's middle, and followed to the interface along any field there.", "check_against_measurements": {"summary": "The valence offsets were compared with published measurements on 103 pairs, whatever face was measured, and the conduction offsets on 40, many of them derived from measured gaps. They were 0.91 and 0.93 eV off (root mean square). Half of the valence offsets were within 0.38 eV, but 19 missed by over 1 eV, and the worst by 3.9 eV. Sorted afterwards, those with a face that is said to be made neutral by a partly filled plane, or with a warning of a field, did no better than predicting no change, and those with a gap of over 6 eV were about 1.2 eV off. The work and the dipole are unchecked. About a fifth of the library was added after this comparison: most of its magnets, ordered alloys and semimetals, every crystal of over 24 atoms, and those with Pr, Nd or a noble gas.", "properties": {"valence offset": {"bar": "missed, with a mean error in a change of 0.92 eV, against a bar of 0.35 and 1.76 for predicting no change", "least_change_taken_as_resolved": "0.95 eV"}, "conduction offset": {"bar": "missed, with a mean error in a change of 0.70 eV, against a bar of 0.35 and 1.42 for predicting no change", "least_change_taken_as_resolved": "0.95 eV"}}}, "known_limit": "Our DFT code often warns that a k-mesh, which is shifted off Γ, lacks the crystal's symmetry. For 107 bulk crystals with that warning, the HSE06 gaps were within 0.1 eV of VASP's. Its effect on the slabs is untested.", "warnings": ["Nothing tests how far the two crystals would react in time, or whether this interface could be grown. Other faces, endings or oxygen contents can give very different values."], "caution": "Some of these results are doubtful; see the notes after them.", "substrate": {"formula": "CdS", "space_group": "F-43m", "lattice_lengths_A": [5.862, 5.862, 5.862], "face": "(100)", "cells_in_the_ending": 2, "outer_planes_before_relaxing": "Cd, S₂ at 1.5 Å, Cd₂ at 2.9 Å", "on_the_relaxed_bare_face": "each element's outermost atom lies at a depth of 0.0 Å for Cd and 0.2 Å for S", "hse06_gap_eV": 2.11, "r2scan_rvv10_gap_without_spin_orbit_coupling_eV": 1.5, "spin_orbit_coupling_included": true, "bare_ionisation_energy_eV": 6.22, "bare_electron_affinity_eV": 4.1}, "film": {"formula": "Ga2O3", "space_group": "C2/m", "lattice_lengths_A": [12.235, 3.04, 5.807], "face": "(100)", "cells_in_the_ending": 1, "outer_planes_before_relaxing": "GaO₂, Ga at 1.0 Å, O₂ at 2.1 Å", "on_the_relaxed_bare_face": "each element's outermost atom lies at a depth of 0.0 Å for O and 0.3 Å for Ga", "note": "The lattice lengths are the unstrained crystal's, and the bare levels the strained film's.", "hse06_gap_eV": 4.17, "r2scan_rvv10_gap_without_spin_orbit_coupling_eV": 2.97, "spin_orbit_coupling_included": true, "bare_ionisation_energy_eV": 8.22, "bare_electron_affinity_eV": 4.06}, "fit": "2 cells of Ga₂O₃(100) on 2 of CdS(100), with [010] along [001], in 34.4 Å² and 112 atoms; the film is strained by +0.9% and −3.6% in the plane and +1.6% along its normal", "values": {"valence_offset_eV": -1.91, "conduction_offset_eV": 0.15, "work_of_separation_J_per_m2": 0.55, "shortest_distance_across_A": 2.35, "interface_dipole_eV": 0.1, "alignment": "between types I and II, as the two conduction edges are nearly level"}, "standard_errors": {}, "definitions": {"valence_offset_eV": "The film's valence edge less the substrate's.", "conduction_offset_eV": "The film's conduction edge less the substrate's.", "work_of_separation_J_per_m2": "The energy to part the interface into two relaxed slabs, with the film still strained.", "shortest_distance_across_A": "The shortest distance between an atom of the substrate and one of the film.", "interface_dipole_eV": "How far joining raises the film's levels against the substrate's, from where a common vacuum level puts them."}, "search": ["the learned potential PET-MAD, with D3's dispersion, relaxed 32 placings of 2 pairs of endings, and has a work of separation of 0.53 J/m² for this one", "CdS(100) is made neutral by a partly filled outer plane, and ends, before relaxing and in 2 cells of its face, in Cd, S₂ at 1.5 Å, Cd₂ at 2.9 Å", "Ga₂O₃ ends, before relaxing and in one cell of its face, in GaO₂, Ga at 1.0 Å, O₂ at 2.1 Å"], "other_endings": ["in the same DFT with CdS ending in S, Cd₂ at 1.5 Å, S₂ at 2.9 Å, which ranks 0.58 J/m² behind: valence offset +0.09 eV, conduction offset +2.14 eV, dipole +0.49 eV and work of separation 0.27 J/m², with a bare ionisation energy of 7.82 eV for CdS and Ga–S nearest across (its joined cell's furthest atom, of S, moved 0.82 Å)"], "bonding": "shortest distance across 2.35 Å (O–Cd, the film's atom first); contacts within 1.17 times their covalent radii and 0.7 Å of both atoms' shortest: O–Cd 2.9 per nm² at 2.35 Å", "structure": {"cell_A": [[4.145, 4.145, 0.0], [-4.145, 4.145, 0.0], [0.0, 0.0, 60.48]], "symbols": "Cd S S Cd Cd S S Cd Cd S S Cd Cd S S Cd Cd S S Cd Cd S S Cd Cd S S Cd Cd S S Cd O O Ga Ga O O Ga Ga O O O O Ga Ga O O Ga Ga O O O O Ga Ga O O Ga Ga O O O O Ga Ga O O Ga Ga O O O O Ga Ga O O Ga Ga O O O O Ga Ga O O Ga Ga O O O O Ga Ga O O Ga Ga O O O O Ga Ga O O Ga Ga O O", "substrate_atoms": 32, "positions_from_the_learned_potential_A": [[0.0, 8.28, 7.4], [1.82, 4.14, 7.6], [-1.82, 4.14, 7.6], [-2.07, 6.21, 9.09], [2.07, 6.22, 9.09], [0.0, 2.06, 10.57], [-0.0, 6.23, 10.57], [-0.0, 0.0, 12.02], [-0.0, 4.15, 12.02], [2.07, 4.15, 13.49], [-2.07, 4.15, 13.49], [-2.07, 6.22, 14.95], [-2.07, 2.07, 14.95], [-0.0, 2.07, 16.42], [-0.0, 6.22, 16.42], [-4.15, 4.15, 17.88], [0.0, 4.15, 17.88], [2.07, 4.15, 19.35], [-2.07, 4.15, 19.35], [2.07, 2.07, 20.82], [-2.07, 2.07, 20.82], [-0.0, 2.07, 22.28], [-0.0, 6.22, 22.28], [-4.15, 4.15, 23.75], [0.0, 4.15, 23.75], [2.06, 4.16, 25.18], [-2.06, 4.14, 25.18], [2.07, 2.08, 26.66], [-2.06, 2.08, 26.69], [0.01, 1.79, 28.09], [-0.01, 6.47, 28.16], [0.04, 4.1, 28.54], [-2.01, 4.22, 53.08], [-0.2, 2.42, 53.06], [-0.07, 4.36, 52.79], [0.97, 1.25, 52.2], [2.01, 2.28, 51.09], [-0.09, 4.39, 50.9], [-1.1, 3.32, 49.83], [-0.12, 0.27, 49.13], [0.04, 2.18, 48.99], [-2.24, 4.47, 48.92], [2.08, 2.21, 47.09], [-2.24, 2.4, 47.0], [-2.09, 4.32, 46.91], [0.96, 3.33, 46.1], [-0.05, 2.27, 45.01], [-2.19, 4.41, 44.97], [-1.12, 5.42, 43.88], [-0.15, 2.36, 43.07], [0.0, 4.28, 42.98], [1.9, 2.4, 42.89], [0.0, 2.21, 41.05], [-2.25, 4.48, 40.96], [2.06, 2.25, 40.87], [-1.12, 3.34, 40.07], [-0.05, 4.35, 38.98], [1.95, 2.34, 38.93], [0.94, 1.28, 37.84], [-2.23, 2.37, 37.04], [-2.07, 4.28, 36.95], [-0.17, 2.41, 36.86], [0.01, 4.29, 35.02], [-0.2, 0.35, 34.94], [-0.04, 2.26, 34.84], [-1.11, 5.44, 34.1], [-2.12, 4.36, 33.05], [-0.12, 2.33, 32.88], [0.96, 3.34, 31.81], [-2.22, 4.41, 31.18], [2.1, 2.18, 30.89], [-0.21, 4.48, 30.83], [0.07, 6.3, 53.08], [1.87, 4.5, 53.06], [-2.14, 2.29, 52.79], [3.04, 3.32, 52.2], [-0.06, 0.21, 51.09], [-2.17, 2.32, 50.9], [0.97, 5.4, 49.83], [1.95, 2.35, 49.13], [2.11, 4.25, 48.99], [-0.17, 6.54, 48.92], [0.0, 0.13, 47.09], [-0.17, 4.48, 47.0], [-0.01, 6.39, 46.91], [-1.11, 1.26, 46.1], [2.02, 4.34, 45.01], [-0.12, 6.49, 44.97], [-3.2, 3.35, 43.88], [1.92, 4.43, 43.07], [-2.07, 2.2, 42.98], [-0.17, 0.33, 42.89], [2.07, 4.28, 41.05], [-0.17, 6.55, 40.96], [-0.02, 0.18, 40.87], [0.95, 5.41, 40.07], [-2.13, 2.27, 38.98], [-0.12, 0.27, 38.93], [3.02, 3.35, 37.84], [-0.16, 4.44, 37.04], [0.0, 6.35, 36.95], [1.9, 4.48, 36.86], [-2.07, 2.22, 35.02], [1.87, 2.43, 34.93], [2.03, 4.34, 34.83], [-3.22, 3.34, 34.08], [-0.07, 6.43, 32.98], [1.96, 4.43, 32.86], [-1.16, 1.32, 31.76], [-0.1, 6.5, 31.02], [0.02, 0.14, 30.93], [-2.3, 2.49, 30.85]], "relaxed_positions_A": [[0.0, 8.28, 7.4], [1.82, 4.14, 7.6], [-1.82, 4.14, 7.6], [-2.07, 6.21, 9.09], [2.07, 6.22, 9.09], [0.0, 2.06, 10.57], [-0.0, 6.23, 10.57], [0.0, 0.0, 12.02], [0.0, 4.15, 12.02], [2.07, 4.15, 13.49], [-2.07, 4.15, 13.49], [-2.07, 6.22, 14.95], [-2.07, 2.07, 14.95], [0.0, 2.07, 16.42], [0.0, 6.22, 16.42], [-4.15, 4.15, 17.88], [0.0, 4.15, 17.88], [2.07, 4.15, 19.35], [-2.07, 4.15, 19.35], [2.07, 2.07, 20.82], [-2.07, 2.07, 20.82], [0.0, 2.07, 22.28], [0.0, 6.22, 22.28], [-4.15, 4.15, 23.75], [0.0, 4.15, 23.75], [2.06, 4.16, 25.21], [-2.06, 4.14, 25.2], [2.06, 2.08, 26.66], [-2.06, 2.09, 26.69], [0.01, 1.78, 28.11], [-0.02, 6.46, 28.2], [0.04, 4.1, 28.52], [-2.0, 4.22, 53.07], [-0.2, 2.42, 53.05], [-0.07, 4.36, 52.78], [0.97, 1.25, 52.19], [2.02, 2.28, 51.08], [-0.09, 4.39, 50.89], [-1.1, 3.32, 49.82], [-0.12, 0.27, 49.12], [0.04, 2.18, 48.97], [-2.24, 4.47, 48.91], [2.08, 2.21, 47.07], [-2.24, 2.4, 46.98], [-2.08, 4.32, 46.9], [0.96, 3.33, 46.09], [-0.05, 2.27, 45.0], [-2.19, 4.41, 44.96], [-1.12, 5.42, 43.87], [-0.15, 2.36, 43.06], [0.01, 4.28, 42.97], [1.91, 2.4, 42.88], [0.0, 2.21, 41.04], [-2.24, 4.48, 40.95], [2.06, 2.25, 40.86], [-1.12, 3.34, 40.05], [-0.05, 4.35, 38.96], [1.96, 2.35, 38.92], [0.95, 1.28, 37.83], [-2.23, 2.37, 37.03], [-2.07, 4.28, 36.94], [-0.17, 2.41, 36.84], [0.01, 4.29, 35.02], [-0.2, 0.35, 34.93], [-0.03, 2.26, 34.82], [-1.11, 5.45, 34.08], [-2.13, 4.37, 33.04], [-0.11, 2.34, 32.88], [0.96, 3.34, 31.8], [-2.21, 4.41, 31.17], [2.11, 2.17, 30.9], [-0.21, 4.48, 30.83], [0.07, 6.3, 53.07], [1.87, 4.5, 53.05], [-2.14, 2.29, 52.78], [3.05, 3.32, 52.19], [-0.05, 0.21, 51.08], [-2.16, 2.32, 50.89], [0.97, 5.4, 49.82], [1.95, 2.35, 49.12], [2.12, 4.25, 48.97], [-0.17, 6.54, 48.91], [0.01, 0.13, 47.07], [-0.17, 4.48, 46.98], [-0.01, 6.39, 46.9], [-1.11, 1.26, 46.09], [2.02, 4.34, 45.0], [-0.11, 6.49, 44.96], [-3.19, 3.35, 43.87], [1.92, 4.43, 43.06], [-2.06, 2.2, 42.97], [-0.16, 0.33, 42.88], [2.08, 4.28, 41.04], [-0.17, 6.55, 40.95], [-0.01, 0.18, 40.86], [0.96, 5.41, 40.05], [-2.12, 2.27, 38.96], [-0.12, 0.27, 38.92], [3.02, 3.35, 37.83], [-0.15, 4.44, 37.03], [0.0, 6.35, 36.94], [1.9, 4.48, 36.84], [-2.07, 2.22, 35.01], [1.88, 2.43, 34.93], [2.04, 4.34, 34.81], [-3.22, 3.34, 34.06], [-0.07, 6.43, 32.96], [1.96, 4.42, 32.86], [-1.15, 1.32, 31.75], [-0.1, 6.5, 30.99], [0.03, 0.14, 30.94], [-2.29, 2.49, 30.86]], "largest_force_eV_per_A": 0.056}, "notes_on_the_results": {"warnings": ["CdS's bare levels, and so the dipole, are those of its partly filled plane, and may be far from a real surface's. So may the line-up, where the crystals hardly bond.", "Alone, the slab of CdS has rearranged, moving an atom of Cd by 1.2 Å, much as in the joined cell. Its bare levels are that slab's, and the work is measured against it."]}, "run_times": ["structure search with the learned potential PET-MAD and D3 (112 atoms): 369 s on 16 vCPUs (AMD EPYC).", "r²SCAN+rVV10 potentials and edges of a bulk crystal in our DFT code, 2 runs (2 to 10 atoms): 6 to 13 s each on 16 vCPUs (AMD EPYC, Intel Xeon).", "HSE06 band edges of a bulk crystal in our DFT code, 2 runs (2 to 10 atoms): 7 to 10 s each on 16 vCPUs (AMD EPYC, Intel Xeon).", "r²SCAN+rVV10 relaxation of a slab in our DFT code, 5 runs (32 to 112 atoms): 31 to 562 s each on 16 vCPUs (AMD EPYC).", "r²SCAN+rVV10 single point of a slab in our DFT code, 5 runs (32 to 112 atoms): 19 to 333 s each on 16 vCPUs (AMD EPYC, Intel Xeon)."]}